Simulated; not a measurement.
{"material": "R-3m Y₂C(0001) on I4₁/amd HfSiO₄(100)", "family": "metals on semiconductors and insulators", "design": {"substrate": "HfSiO4", "film": "Y2C", "fit": 1}, "method": "One abrupt interface between two stoichiometric slabs in vacuum, at 0 K, with the film strained to the substrate. Indices are on the axes of each space group's standard setting. Each crystal was relaxed beforehand in r²SCAN+rVV10 in VASP. The learned potential PET-MAD ranked its faces and endings, and with D3 chose the arrangement, and but for magnetic metals and some other magnets set the film's thinning and inner displacements and each slab's far face, which DFT holds as they are. r²SCAN+rVV10 in our DFT code (PAW, 480 eV, dipole correction) relaxed up to 6 Å on each side of the interface, and the same atoms of each slab alone, for up to three pairs of endings. The values are those of the pair with the highest work of separation less the cost of its two cuts, which is the potential's less what the bare slabs gain in DFT. Band edges are those of the unstrained bulk crystals in HSE06, plus any spin–orbit shift from r²SCAN in VASP, lined up by the atoms' potentials in each slab's middle, and followed to the interface along any field there.", "check_against_measurements": {"summary": "The barriers were compared with published measurements on 249 pairs, whatever face was measured and with a pair's two barriers related by its measured gap, and were 0.45 eV off for electrons and 0.53 for holes (root mean square), with the largest misses on wide gaps. Their differences between two substrates under one metal beat predicting none, though for electrons only narrowly without the gaps of over 5 eV, but those between two metals on one substrate didn't: they were 0.44 eV off against 0.38, though 70% of those measured at 0.2 eV or more had the right sign. The works were compared with those of 62 pairs, mostly from liquid drops on ceramics or glass and then raised by 28% (the median by which the solid metals' calculated surface energies exceed their liquids' measured surface tensions), and were 0.76 J/m² too high on average, most of all on nitrides, SiC and diamond, and their differences were worse than predicting none (1.04 against 0.54 J/m²). The dipole is unchecked. Where two metals' barriers were calculated to differ by 0.65 eV or more, the measured difference was typically a third of that, so a ranking of metals is the calculation's, and may not hold in real contacts. The 25 electron barriers that were calculated at 0.6 eV or less, with 1.5 eV or more for holes, were 0.5 eV too low on average. About a fifth of the library was added after this comparison: most of its magnets, ordered alloys and semimetals, every crystal of over 24 atoms, and those with Pr, Nd or a noble gas. Eleven electron barriers with those metals, seven of them Cr's, were then 0.77 eV off, or 0.43 without Cr on BN, which was 2.2 eV too low. Three more were stopped unfinished.", "properties": {"electron barrier": {"bar": "missed, with an error in a change of substrate of 0.63 eV, against a bar of 0.40 and 1.31 for predicting no change", "least_change_taken_as_resolved": "0.65 eV"}, "hole barrier": {"bar": "missed, with an error in a change of substrate of 0.80 eV, against a bar of 0.40 and 1.71 for predicting no change", "least_change_taken_as_resolved": "0.8 eV"}}, "failed": {"a barrier's change between two metals on one substrate": "an error of 0.44 eV, against a bar of 0.40 and 0.38 for predicting no change", "work of separation": "an error in a change of 1.04 J/m², against a bar of 0.45 and 0.54 for predicting no change"}}, "known_limit": "Against measurements of liquid metals on crystals with a gap, this method's works of separation did worse than predicting no change. They are those of ideal, clean faces, and can be many times the measured ones, above all on diamond, SiC and nitrides.", "warnings": ["Nothing tests how far the two crystals would react in time, or whether this interface could be grown. Other faces, endings or oxygen contents can give very different values."], "substrate": {"formula": "HfSiO4", "space_group": "I4_1/amd", "lattice_lengths_A": [6.557, 6.557, 5.963], "face": "(100)", "cells_in_the_ending": 1, "outer_planes_before_relaxing": "O₂, Hf₂Si₂O₄ at 1.2 Å, O₂ at 2.4 Å", "on_the_relaxed_bare_face": "each element's outermost atom lies at a depth of 0.0 Å for O, 1.1 Å for Si and 1.2 Å for Hf", "hse06_gap_eV": 7.29, "r2scan_rvv10_gap_without_spin_orbit_coupling_eV": 6.06, "spin_orbit_coupling_included": true, "bare_ionisation_energy_eV": 9.15, "bare_electron_affinity_eV": 1.86}, "film": {"formula": "Y2C", "space_group": "R-3m", "lattice_lengths_A": [3.61, 3.61, 18.305], "face": "(0001)", "cells_in_the_ending": 1, "outer_planes_before_relaxing": "Y, C at 1.3 Å, Y at 2.7 Å", "on_the_relaxed_bare_face": "each element's outermost atom lies at a depth of 0.0 Å for Y and 1.2 Å for C", "note": "The lattice lengths are the unstrained crystal's, and the bare levels the strained film's.", "bare_work_function_eV": 3.94}, "fit": "10 cells of Y₂C(0001) on 3 of HfSiO₄(100), with [10-10] along [010], in 117.3 Å² and 276 atoms; the film is strained by +4.9% and −0.9% in the plane and −1.1% along its normal", "values": {"electron_barrier_eV": 1.83, "hole_barrier_eV": 5.46, "work_of_separation_J_per_m2": 1.82, "shortest_distance_across_A": 2.36, "interface_dipole_eV": 0.24}, "standard_errors": {}, "definitions": {"electron_barrier_eV": "The substrate's conduction edge less the Fermi level.", "hole_barrier_eV": "The Fermi level less the substrate's valence edge.", "work_of_separation_J_per_m2": "The energy to part the interface into two relaxed slabs, with the film still strained.", "shortest_distance_across_A": "The shortest distance between an atom of the substrate and one of the film.", "interface_dipole_eV": "How far joining raises the film's levels against the substrate's, from where a common vacuum level puts them."}, "search": ["the learned potential PET-MAD, with D3's dispersion, relaxed 32 placings, and has a work of separation of 1.95 J/m² for this one", "HfSiO₄ ends, before relaxing and in one cell of its face, in O₂, Hf₂Si₂O₄ at 1.2 Å, O₂ at 2.4 Å", "Y₂C ends, before relaxing and in one cell of its face, in Y, C at 1.3 Å, Y at 2.7 Å"], "other_endings": [], "bonding": "shortest distance across 2.36 Å (Y–O, the film's atom first); contacts within 1.17 times their covalent radii and 0.7 Å of both atoms' shortest: Y–O 15.3 per nm² at 2.36–2.94 Å, Y–Hf 5.1 per nm² at 3.34–3.57 Å", "structure": {"cell_A": [[0.0, 6.557, 0.0], [-17.888, 0.0, 0.0], [0.0, 0.0, 43.2]], "symbols": "O O Hf Hf Si Si O O O O O O O O Hf Hf Si Si O O O O O O O O Hf Hf Si Si O O O O O O O O Hf Hf Si Si O O O O O O O O Hf Hf Si Si O O O O O O O O Hf Hf Si Si O O O O O O O O Hf Hf Si Si O O O O O O O O Hf Hf Si Si O O O O O O O O Hf Hf Si Si O O O O O O O O Hf Hf Si Si O O O O O O O O Hf Hf Si Si O O O O O O O O Hf Hf Si Si O O O O O O O O Hf Hf Si Si O O O O O O O O Hf Hf Si Si O O O O O O O O Hf Hf Si Si O O O O O O O O Hf Hf Si Si O O O O O O O O Hf Hf Si Si O O O O O O O O Hf Hf Si Si O O O O O O Y C Y Y C Y Y C Y Y C Y Y C Y Y C Y Y C Y Y C Y Y C Y Y C Y Y C Y Y C Y Y C Y Y C Y Y C Y Y C Y Y C Y Y C Y Y C Y Y C Y", "substrate_atoms": 216, "positions_from_the_learned_potential_A": [[-7.2, 3.28, 7.01], [-6.21, 0.0, 7.01], [-10.51, 6.56, 8.24], [-8.87, 3.28, 8.24], [-11.96, 3.28, 8.07], [-7.42, 6.55, 8.07], [-10.82, 2.09, 8.06], [-8.56, 1.18, 8.06], [-10.82, 4.46, 8.06], [-8.56, 5.37, 8.06], [-6.44, 6.56, 9.42], [-6.98, 3.28, 9.42], [-10.04, 6.56, 10.26], [-9.34, 3.28, 10.26], [-7.43, 3.28, 11.47], [-11.95, 6.56, 11.47], [-8.95, 6.56, 11.48], [-10.43, 3.28, 11.48], [-7.88, 5.34, 11.48], [-11.5, 4.49, 11.48], [-7.88, 1.21, 11.48], [-11.5, 2.06, 11.48], [-9.36, 3.28, 12.69], [-10.02, 6.56, 12.69], [-7.04, 3.28, 13.54], [-6.38, 6.56, 13.54], [-10.43, 6.56, 14.76], [-8.94, 3.28, 14.76], [-11.92, 3.28, 14.76], [-7.45, 6.56, 14.76], [-10.85, 2.07, 14.76], [-8.53, 1.21, 14.76], [-10.85, 4.49, 14.76], [-8.53, 5.34, 14.76], [-6.38, 0.0, 15.97], [-7.04, 3.28, 15.97], [-10.02, 6.56, 16.82], [-9.36, 3.28, 16.82], [-7.45, 3.28, 18.04], [-11.92, 6.56, 18.04], [-8.94, 6.56, 18.04], [-10.43, 3.28, 18.04], [-7.87, 5.34, 18.04], [-11.51, 4.49, 18.04], [-7.87, 1.21, 18.04], [-11.51, 2.07, 18.04], [-9.36, 3.28, 19.25], [-10.02, 6.56, 19.25], [-7.04, 3.28, 20.1], [-6.38, 6.56, 20.1], [-10.43, 0.0, 21.26], [-8.95, 3.28, 21.27], [-11.92, 3.28, 21.3], [-7.46, 6.55, 21.3], [-10.84, 2.07, 21.33], [-8.53, 1.21, 21.33], [-10.85, 4.49, 21.33], [-8.53, 5.34, 21.32], [-6.42, 6.55, 22.55], [-7.0, 3.26, 22.55], [-10.0, 6.51, 23.4], [-9.36, 3.31, 23.45], [-7.46, 3.23, 24.55], [-11.9, 0.05, 24.53], [-8.96, 6.51, 24.64], [-10.42, 3.32, 24.67], [-7.85, 5.31, 24.77], [-11.53, 4.52, 24.76], [-7.91, 1.19, 24.7], [-11.48, 2.09, 24.71], [-9.43, 3.39, 25.96], [-10.03, 6.5, 25.87], [-1.24, 3.28, 7.01], [-0.25, 0.0, 7.01], [-4.54, 6.56, 8.24], [-2.91, 3.28, 8.24], [-6.0, 3.28, 8.07], [-1.46, 6.55, 8.07], [-4.85, 2.09, 8.06], [-2.6, 1.18, 8.06], [-4.85, 4.46, 8.06], [-2.6, 5.37, 8.06], [-0.48, 6.56, 9.42], [-1.02, 3.28, 9.42], [-4.08, 6.56, 10.26], [-3.38, 3.28, 10.26], [-1.47, 3.28, 11.47], [-5.98, 6.56, 11.47], [-2.99, 6.56, 11.48], [-4.46, 3.28, 11.48], [-1.92, 5.34, 11.48], [-5.53, 4.49, 11.48], [-1.92, 1.21, 11.48], [-5.54, 2.06, 11.48], [-3.4, 3.28, 12.69], [-4.06, 6.56, 12.69], [-1.08, 3.28, 13.54], [-0.41, 6.56, 13.54], [-4.47, 6.56, 14.76], [-2.98, 3.28, 14.76], [-5.96, 3.28, 14.76], [-1.49, 6.56, 14.76], [-4.89, 2.07, 14.76], [-2.57, 1.21, 14.76], [-4.89, 4.49, 14.76], [-2.57, 5.34, 14.76], [-0.41, 0.0, 15.97], [-1.08, 3.28, 15.97], [-4.06, 6.56, 16.82], [-3.4, 3.28, 16.82], [-1.49, 3.28, 18.04], [-5.96, 6.56, 18.04], [-2.98, 6.56, 18.04], [-4.47, 3.28, 18.04], [-1.9, 5.34, 18.04], [-5.55, 4.49, 18.04], [-1.9, 1.21, 18.04], [-5.55, 2.07, 18.04], [-3.4, 3.28, 19.25], [-4.06, 6.56, 19.25], [-1.08, 3.28, 20.1], [-0.41, 6.56, 20.1], [-4.46, 6.55, 21.27], [-2.99, 3.27, 21.26], [-5.96, 3.27, 21.3], [-1.5, 6.55, 21.3], [-4.89, 2.05, 21.32], [-2.57, 1.2, 21.32], [-4.89, 4.48, 21.33], [-2.57, 5.34, 21.32], [-0.47, 6.55, 22.55], [-1.03, 3.29, 22.54], [-4.05, 6.51, 23.42], [-3.4, 3.2, 23.4], [-1.5, 3.26, 24.54], [-5.95, 6.48, 24.54], [-3.01, 6.53, 24.66], [-4.44, 3.21, 24.63], [-1.92, 5.32, 24.79], [-5.49, 4.45, 24.63], [-1.94, 1.2, 24.68], [-5.56, 2.01, 24.77], [-3.38, 3.26, 25.86], [-4.05, 0.06, 25.92], [-13.17, 3.28, 7.01], [-12.18, 0.0, 7.01], [-16.47, 6.56, 8.24], [-14.84, 3.28, 8.24], [-0.04, 3.28, 8.07], [-13.38, 6.55, 8.07], [-16.78, 2.09, 8.06], [-14.53, 1.18, 8.06], [-16.78, 4.46, 8.06], [-14.53, 5.37, 8.06], [-12.4, 6.56, 9.42], [-12.94, 3.28, 9.42], [-16.0, 6.56, 10.26], [-15.3, 3.28, 10.26], [-13.39, 3.28, 11.47], [-0.02, 6.56, 11.47], [-14.92, 6.56, 11.48], [-16.39, 3.28, 11.48], [-13.84, 5.34, 11.48], [-17.46, 4.49, 11.48], [-13.84, 1.21, 11.48], [-17.46, 2.06, 11.48], [-15.32, 3.28, 12.69], [-15.98, 6.56, 12.69], [-13.0, 3.28, 13.54], [-12.34, 6.56, 13.54], [-16.4, 6.56, 14.76], [-14.91, 3.28, 14.76], [-17.89, 3.28, 14.76], [-13.42, 6.56, 14.76], [-16.81, 2.07, 14.76], [-14.49, 1.21, 14.76], [-16.81, 4.49, 14.76], [-14.49, 5.34, 14.76], [-12.34, 0.0, 15.97], [-13.0, 3.28, 15.97], [-15.98, 6.56, 16.82], [-15.32, 3.28, 16.82], [-13.42, 3.28, 18.04], [0.0, 6.56, 18.04], [-14.91, 6.56, 18.04], [-16.4, 3.28, 18.04], [-13.83, 5.34, 18.04], [-17.47, 4.49, 18.04], [-13.83, 1.21, 18.04], [-17.47, 2.07, 18.04], [-15.32, 3.28, 19.25], [-15.98, 6.56, 19.25], [-13.0, 3.28, 20.1], [-12.34, 6.56, 20.1], [-16.39, 0.01, 21.27], [-14.91, 3.29, 21.26], [-17.88, 3.29, 21.29], [-13.42, 0.01, 21.3], [-16.81, 2.08, 21.32], [-14.49, 1.22, 21.32], [-16.81, 4.5, 21.32], [-14.49, 5.36, 21.33], [-12.37, 0.03, 22.53], [-12.96, 3.29, 22.55], [-15.99, 0.09, 23.41], [-15.34, 3.33, 23.39], [-13.44, 3.36, 24.56], [-17.88, 0.04, 24.56], [-14.91, 0.08, 24.61], [-16.39, 3.33, 24.61], [-13.86, 5.4, 24.59], [-17.48, 4.53, 24.75], [-13.81, 1.28, 24.76], [-17.45, 2.09, 24.67], [-15.36, 3.27, 25.86], [-15.91, 0.03, 25.9], [-9.61, 1.49, 36.19], [-11.4, 0.4, 34.93], [-9.6, 5.88, 33.55], [-11.4, 0.47, 30.15], [-9.59, 5.88, 28.92], [-9.59, 1.61, 27.54], [-13.18, 1.49, 36.19], [-14.97, 0.4, 34.93], [-13.18, 5.88, 33.55], [-14.99, 0.48, 30.16], [-13.17, 5.97, 28.83], [-13.19, 1.64, 27.53], [-11.39, 4.77, 36.19], [-13.19, 3.68, 34.93], [-11.39, 2.6, 33.55], [-13.17, 3.77, 30.13], [-11.39, 2.65, 28.81], [-11.34, 4.91, 27.47], [-16.76, 1.49, 36.19], [-0.66, 0.4, 34.93], [-16.76, 5.88, 33.55], [-0.67, 0.48, 30.14], [-16.79, 5.9, 28.89], [-16.79, 1.63, 27.46], [-14.97, 4.77, 36.19], [-16.76, 3.68, 34.93], [-14.97, 2.6, 33.55], [-16.76, 3.75, 30.16], [-14.97, 2.61, 28.9], [-14.95, 4.9, 27.5], [-2.45, 1.49, 36.19], [-4.24, 0.4, 34.93], [-2.45, 5.88, 33.55], [-4.23, 0.46, 30.18], [-2.47, 5.89, 28.82], [-2.47, 1.6, 27.46], [-0.66, 4.77, 36.19], [-2.45, 3.68, 34.93], [-0.66, 2.6, 33.55], [-2.47, 3.73, 30.16], [-0.68, 2.68, 28.86], [-0.68, 4.91, 27.56], [-6.03, 1.49, 36.19], [-7.82, 0.4, 34.93], [-6.03, 5.88, 33.55], [-7.82, 0.45, 30.2], [-6.04, 5.93, 28.9], [-6.02, 1.59, 27.56], [-4.24, 4.77, 36.19], [-6.03, 3.68, 34.93], [-4.24, 2.6, 33.55], [-6.03, 3.73, 30.19], [-4.26, 2.6, 28.87], [-4.27, 4.87, 27.52], [-7.82, 4.77, 36.19], [-9.61, 3.68, 34.93], [-7.81, 2.6, 33.55], [-9.62, 3.75, 30.19], [-7.81, 2.64, 28.9], [-7.84, 4.86, 27.54]], "relaxed_positions_A": [[-7.2, 3.28, 7.01], [-6.21, 0.0, 7.01], [-10.51, 6.56, 8.24], [-8.87, 3.28, 8.24], [-11.96, 3.28, 8.07], [-7.42, 6.55, 8.07], [-10.82, 2.09, 8.06], [-8.56, 1.18, 8.06], [-10.82, 4.46, 8.06], [-8.56, 5.37, 8.06], [-6.44, 6.56, 9.42], [-6.98, 3.28, 9.42], [-10.04, 6.56, 10.26], [-9.34, 3.28, 10.26], [-7.43, 3.28, 11.47], [-11.95, 6.56, 11.47], [-8.95, 6.56, 11.48], [-10.43, 3.28, 11.48], [-7.88, 5.34, 11.48], [-11.5, 4.49, 11.48], [-7.88, 1.21, 11.48], [-11.5, 2.06, 11.48], [-9.36, 3.28, 12.69], [-10.02, 6.56, 12.69], [-7.04, 3.28, 13.54], [-6.38, 6.56, 13.54], [-10.43, 6.56, 14.76], [-8.94, 3.28, 14.76], [-11.92, 3.28, 14.76], [-7.45, 6.56, 14.76], [-10.85, 2.07, 14.76], [-8.53, 1.21, 14.76], [-10.85, 4.49, 14.76], [-8.53, 5.34, 14.76], [-6.38, 0.0, 15.97], [-7.04, 3.28, 15.97], [-10.02, 6.56, 16.82], [-9.36, 3.28, 16.82], [-7.45, 3.28, 18.04], [-11.92, 6.56, 18.04], [-8.94, 6.56, 18.04], [-10.43, 3.28, 18.04], [-7.87, 5.34, 18.04], [-11.51, 4.49, 18.04], [-7.87, 1.21, 18.04], [-11.51, 2.07, 18.04], [-9.36, 3.28, 19.25], [-10.02, 6.56, 19.25], [-7.04, 3.28, 20.1], [-6.38, 6.56, 20.1], [-10.44, 0.0, 21.32], [-8.94, 3.28, 21.33], [-11.92, 3.28, 21.31], [-7.46, 6.56, 21.31], [-10.84, 2.07, 21.31], [-8.53, 1.21, 21.3], [-10.85, 4.49, 21.31], [-8.53, 5.34, 21.31], [-6.4, 6.57, 22.53], [-7.02, 3.26, 22.53], [-9.99, 6.54, 23.39], [-9.39, 3.28, 23.43], [-7.46, 3.22, 24.61], [-11.89, 0.05, 24.6], [-8.95, 6.51, 24.63], [-10.42, 3.32, 24.67], [-7.87, 5.3, 24.68], [-11.5, 4.53, 24.72], [-7.91, 1.2, 24.69], [-11.47, 2.08, 24.74], [-9.39, 3.37, 25.94], [-9.99, 6.48, 25.87], [-1.24, 3.28, 7.01], [-0.25, 0.0, 7.01], [-4.54, 6.56, 8.24], [-2.91, 3.28, 8.24], [-6.0, 3.28, 8.07], [-1.46, 6.55, 8.07], [-4.85, 2.09, 8.06], [-2.6, 1.18, 8.06], [-4.85, 4.46, 8.06], [-2.6, 5.37, 8.06], [-0.48, 6.56, 9.42], [-1.02, 3.28, 9.42], [-4.08, 6.56, 10.26], [-3.38, 3.28, 10.26], [-1.47, 3.28, 11.47], [-5.98, 6.56, 11.47], [-2.99, 6.56, 11.48], [-4.46, 3.28, 11.48], [-1.92, 5.34, 11.48], [-5.53, 4.49, 11.48], [-1.92, 1.21, 11.48], [-5.54, 2.06, 11.48], [-3.4, 3.28, 12.69], [-4.06, 6.56, 12.69], [-1.08, 3.28, 13.54], [-0.41, 6.56, 13.54], [-4.47, 6.56, 14.76], [-2.98, 3.28, 14.76], [-5.96, 3.28, 14.76], [-1.49, 6.56, 14.76], [-4.89, 2.07, 14.76], [-2.57, 1.21, 14.76], [-4.89, 4.49, 14.76], [-2.57, 5.34, 14.76], [-0.41, 0.0, 15.97], [-1.08, 3.28, 15.97], [-4.06, 6.56, 16.82], [-3.4, 3.28, 16.82], [-1.49, 3.28, 18.04], [-5.96, 6.56, 18.04], [-2.98, 6.56, 18.04], [-4.47, 3.28, 18.04], [-1.9, 5.34, 18.04], [-5.55, 4.49, 18.04], [-1.9, 1.21, 18.04], [-5.55, 2.07, 18.04], [-3.4, 3.28, 19.25], [-4.06, 6.56, 19.25], [-1.08, 3.28, 20.1], [-0.41, 6.56, 20.1], [-4.47, 6.55, 21.32], [-2.98, 3.27, 21.31], [-5.96, 3.27, 21.31], [-1.5, 6.55, 21.31], [-4.89, 2.06, 21.31], [-2.57, 1.21, 21.3], [-4.88, 4.49, 21.31], [-2.57, 5.34, 21.3], [-0.45, 6.55, 22.54], [-1.05, 3.3, 22.52], [-4.02, 6.52, 23.4], [-3.41, 3.2, 23.39], [-1.52, 3.26, 24.58], [-5.93, 6.46, 24.6], [-2.99, 6.53, 24.65], [-4.46, 3.2, 24.62], [-1.92, 5.32, 24.75], [-5.48, 4.45, 24.54], [-1.94, 1.21, 24.66], [-5.55, 2.0, 24.73], [-3.41, 3.25, 25.87], [-4.03, 0.04, 25.9], [-13.17, 3.28, 7.01], [-12.18, 0.0, 7.01], [-16.47, 6.56, 8.24], [-14.84, 3.28, 8.24], [-0.04, 3.28, 8.07], [-13.38, 6.55, 8.07], [-16.78, 2.09, 8.06], [-14.53, 1.18, 8.06], [-16.78, 4.46, 8.06], [-14.53, 5.37, 8.06], [-12.4, 6.56, 9.42], [-12.94, 3.28, 9.42], [-16.0, 6.56, 10.26], [-15.3, 3.28, 10.26], [-13.39, 3.28, 11.47], [-0.02, 6.56, 11.47], [-14.92, 6.56, 11.48], [-16.39, 3.28, 11.48], [-13.84, 5.34, 11.48], [-17.46, 4.49, 11.48], [-13.84, 1.21, 11.48], [-17.46, 2.06, 11.48], [-15.32, 3.28, 12.69], [-15.98, 6.56, 12.69], [-13.0, 3.28, 13.54], [-12.34, 6.56, 13.54], [-16.4, 6.56, 14.76], [-14.91, 3.28, 14.76], [-17.89, 3.28, 14.76], [-13.42, 6.56, 14.76], [-16.81, 2.07, 14.76], [-14.49, 1.21, 14.76], [-16.81, 4.49, 14.76], [-14.49, 5.34, 14.76], [-12.34, 0.0, 15.97], [-13.0, 3.28, 15.97], [-15.98, 6.56, 16.82], [-15.32, 3.28, 16.82], [-13.42, 3.28, 18.04], [0.0, 6.56, 18.04], [-14.91, 6.56, 18.04], [-16.4, 3.28, 18.04], [-13.83, 5.34, 18.04], [-17.47, 4.49, 18.04], [-13.83, 1.21, 18.04], [-17.47, 2.07, 18.04], [-15.32, 3.28, 19.25], [-15.98, 6.56, 19.25], [-13.0, 3.28, 20.1], [-12.34, 6.56, 20.1], [-16.4, 0.01, 21.32], [-14.9, 3.29, 21.32], [-17.88, 3.29, 21.3], [-13.42, 0.01, 21.31], [-16.81, 2.07, 21.3], [-14.49, 1.22, 21.31], [-16.81, 4.5, 21.3], [-14.49, 5.35, 21.31], [-12.35, 0.02, 22.53], [-12.97, 3.27, 22.54], [-15.96, 0.08, 23.4], [-15.35, 3.33, 23.38], [-13.46, 3.37, 24.61], [-17.86, 0.04, 24.61], [-14.9, 0.07, 24.61], [-16.41, 3.32, 24.6], [-13.87, 5.39, 24.53], [-17.48, 4.53, 24.71], [-13.81, 1.29, 24.73], [-17.45, 2.08, 24.57], [-15.4, 3.26, 25.87], [-15.9, 0.03, 25.89], [-9.63, 1.41, 36.18], [-11.42, 0.33, 34.91], [-9.63, 5.8, 33.54], [-11.42, 0.43, 30.18], [-9.62, 5.86, 28.92], [-9.62, 1.6, 27.57], [-13.21, 1.41, 36.18], [-15.0, 0.33, 34.91], [-13.21, 5.8, 33.54], [-15.0, 0.44, 30.18], [-13.19, 5.92, 28.92], [-13.21, 1.63, 27.52], [-11.42, 4.69, 36.18], [-13.21, 3.61, 34.91], [-11.42, 2.52, 33.54], [-13.2, 3.74, 30.14], [-11.39, 2.58, 28.84], [-11.4, 4.91, 27.44], [-16.79, 1.41, 36.18], [-0.69, 0.33, 34.91], [-16.79, 5.8, 33.54], [-0.69, 0.45, 30.12], [-16.75, 5.84, 28.9], [-16.81, 1.6, 27.48], [-15.0, 4.69, 36.18], [-16.79, 3.61, 34.91], [-15.0, 2.52, 33.54], [-16.78, 3.71, 30.18], [-15.02, 2.56, 28.93], [-14.94, 4.89, 27.51], [-2.48, 1.41, 36.18], [-4.27, 0.33, 34.91], [-2.48, 5.8, 33.54], [-4.25, 0.43, 30.17], [-2.51, 5.84, 28.83], [-2.44, 1.61, 27.44], [-0.69, 4.69, 36.18], [-2.48, 3.61, 34.91], [-0.69, 2.52, 33.54], [-2.49, 3.7, 30.16], [-0.69, 2.65, 28.91], [-0.7, 4.87, 27.54], [-6.06, 1.41, 36.18], [-7.85, 0.33, 34.91], [-6.05, 5.8, 33.54], [-7.84, 0.43, 30.2], [-6.07, 5.87, 28.96], [-6.03, 1.58, 27.53], [-4.27, 4.69, 36.18], [-6.06, 3.61, 34.91], [-4.26, 2.52, 33.54], [-6.06, 3.71, 30.18], [-4.26, 2.56, 28.88], [-4.35, 4.87, 27.52], [-7.84, 4.69, 36.18], [-9.64, 3.61, 34.91], [-7.84, 2.52, 33.54], [-9.64, 3.73, 30.18], [-7.85, 2.57, 28.92], [-7.86, 4.85, 27.5]], "largest_force_eV_per_A": 0.058}, "run_times": ["structure search with the learned potential PET-MAD and D3 (276 atoms): 792 s on 16 vCPUs (AMD EPYC).", "r²SCAN+rVV10 potentials and edges of a bulk crystal in our DFT code (12 atoms): 7 s on 16 vCPUs (AMD EPYC).", "HSE06 band edges of a bulk crystal in our DFT code (12 atoms): 29 s on 16 vCPUs (Intel Xeon).", "r²SCAN+rVV10 relaxation of a slab in our DFT code, 2 runs (216 to 276 atoms): 482 to 3,772 s each on 16 vCPUs (AMD EPYC).", "r²SCAN+rVV10 single point of a slab in our DFT code (276 atoms): 574 s on 60 vCPUs (Intel Xeon).", "r²SCAN+rVV10 single point of a slab in our DFT code (216 atoms): 345 s on 16 vCPUs (AMD EPYC).", "r²SCAN+rVV10 relaxation of a slab in our DFT code (60 atoms): 296 s on 16 vCPUs (AMD EPYC).", "r²SCAN+rVV10 single point of a slab in our DFT code (60 atoms): 122 s on 16 vCPUs (AMD EPYC)."]}